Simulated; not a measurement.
{"material": "amorphous Si₆₁Al₃₉ oxynitride with 28% N", "family": "silicate, aluminate and oxynitride glasses", "design": {"Al": 39, "Mg": 0, "Sr": 0, "La": 0, "Y": 0, "Sc": 0, "Ta": 0, "Ti": 0, "nitrogen": 28}, "nominal_atomic_percent": {"Si": 23.61, "Al": 15.1, "O": 44.13, "N": 17.16}, "method": "One small cell of this glass, which a learned potential quenched from the melt. r²SCAN in the DFT code relaxed the atoms without spin, in a cell whose volume the potential had set, and HSE06 was run on the result. A gap lies between a cell's highest filled and lowest empty levels at Γ, so tail and defect states count. The formation energy is from the elements' crystals and O₂ and N₂ molecules, with no correction. The quench is many orders of magnitude faster than any real melt's, and the glass has no hydrogen or pores, so a deposited film may be denser or lighter. This composition may crystallise, unmix or lose nitrogen when it is really melted.", "check_against_measurements": "None of these values has been checked against measurements.", "atoms_in_the_cell": {"Al": 13, "N": 13, "O": 36, "Si": 18}, "shows_crystalline_order": false, "formation_energy_ev_per_atom": -2.444, "r2scan_gap_ev": 4.002, "hse06_gap_ev": 4.961, "relaxation": {"converged": true, "steps": 6, "energy_change_ev": -0.103, "largest_force_left_ev_per_angstrom": 0.04}, "structure_from_the_learned_potential": {"cubic_cell_side_angstrom": 9.949, "positions_angstrom": {"Al": [[0.908, 9.298, 8.946], [8.011, 3.001, 5.783], [7.036, 4.12, 3.2], [3.49, 6.727, 8.601], [1.119, 7.239, 6.522], [1.79, 1.795, 1.228], [1.148, 7.435, 1.697], [5.957, 9.667, 2.078], [2.874, 4.317, 0.929], [3.128, 4.757, 6.264], [6.565, 6.223, 9.751], [9.016, 1.614, 8.409], [3.526, 8.27, 3.45]], "N": [[6.923, 7.012, 6.404], [1.832, 0.34, 0.199], [7.954, 7.348, 9.269], [3.329, 9.687, 4.59], [8.338, 4.029, 1.957], [1.474, 1.463, 3.035], [5.406, 0.954, 6.062], [6.603, 9.387, 8.117], [0.913, 5.704, 2.382], [6.384, 5.651, 3.934], [4.551, 0.29, 1.038], [7.71, 1.929, 7.179], [9.636, 7.222, 5.256]], "O": [[3.469, 2.64, 0.663], [4.076, 2.233, 4.093], [9.106, 9.837, 9.013], [3.073, 0.629, 7.226], [6.398, 6.519, 1.48], [1.135, 8.702, 7.361], [1.628, 1.62, 5.412], [0.638, 7.628, 9.876], [5.265, 8.185, 3.014], [9.654, 6.282, 7.557], [6.615, 3.001, 4.563], [3.399, 4.796, 2.505], [0.701, 1.742, 7.863], [7.238, 9.433, 0.94], [2.12, 4.583, 4.84], [7.875, 4.849, 5.991], [9.648, 5.242, 0.01], [6.241, 0.764, 3.401], [3.295, 8.333, 9.222], [9.281, 2.627, 4.666], [2.771, 8.292, 1.809], [6.891, 4.554, 9.507], [7.717, 8.0, 3.491], [6.117, 2.649, 1.176], [1.168, 3.469, 1.053], [5.365, 1.782, 8.752], [2.555, 6.284, 7.081], [4.89, 5.02, 6.182], [4.585, 8.37, 6.606], [2.704, 6.907, 4.064], [5.345, 6.861, 8.558], [0.178, 8.402, 2.683], [8.545, 2.428, 9.834], [3.145, 5.454, 9.669], [2.774, 3.3, 7.142], [9.442, 9.948, 4.536]], "Si": [[9.444, 6.627, 9.2], [2.055, 1.891, 7.047], [8.545, 6.445, 6.277], [6.249, 5.614, 5.615], [6.29, 1.089, 7.551], [7.708, 9.025, 9.42], [2.763, 1.263, 4.117], [5.936, 7.968, 7.431], [2.268, 5.434, 3.48], [3.187, 9.336, 0.52], [4.043, 9.836, 6.147], [9.243, 8.37, 4.005], [4.892, 1.83, 0.364], [9.925, 4.573, 1.49], [5.584, 1.67, 4.518], [7.487, 3.417, 0.532], [0.281, 1.405, 4.295], [6.489, 7.039, 2.983]]}}, "structure_relaxed_by_dft": {"cubic_cell_side_angstrom": 9.949, "positions_angstrom": {"Al": [[0.915, 9.272, 8.945], [8.015, 2.986, 5.748], [6.937, 4.1, 3.121], [3.49, 6.739, 8.63], [1.132, 7.221, 6.523], [1.774, 1.798, 1.221], [1.155, 7.436, 1.693], [5.963, 9.673, 2.08], [2.855, 4.334, 0.957], [3.124, 4.745, 6.273], [6.571, 6.218, 9.738], [9.02, 1.619, 8.394], [3.543, 8.263, 3.436]], "N": [[6.922, 6.996, 6.39], [1.819, 0.337, 0.195], [7.956, 7.356, 9.276], [3.354, 9.69, 4.575], [8.318, 4.043, 1.949], [1.484, 1.444, 3.025], [5.395, 0.97, 6.079], [6.598, 9.404, 8.122], [0.934, 5.708, 2.375], [6.352, 5.64, 3.915], [4.537, 0.325, 1.076], [7.722, 1.935, 7.162], [9.643, 7.224, 5.26]], "O": [[3.452, 2.659, 0.656], [4.078, 2.233, 4.077], [9.11, 9.844, 8.997], [3.06, 0.618, 7.219], [6.421, 6.494, 1.473], [1.105, 8.682, 7.356], [1.634, 1.609, 5.4], [0.64, 7.61, 9.865], [5.284, 8.181, 2.991], [9.645, 6.248, 7.555], [6.602, 2.998, 4.545], [3.385, 4.731, 2.556], [0.697, 1.801, 7.847], [7.232, 9.466, 0.927], [2.068, 4.609, 4.879], [7.87, 4.835, 5.969], [9.623, 5.231, 0.017], [6.249, 0.757, 3.418], [3.297, 8.352, 9.224], [9.298, 2.625, 4.644], [2.784, 8.289, 1.801], [6.905, 4.553, 9.471], [7.734, 7.985, 3.477], [6.091, 2.747, 1.237], [1.141, 3.466, 1.076], [5.437, 1.8, 8.815], [2.572, 6.281, 7.1], [4.896, 4.993, 6.173], [4.591, 8.373, 6.608], [2.747, 6.889, 4.064], [5.349, 6.869, 8.551], [0.213, 8.414, 2.7], [8.49, 2.378, 9.839], [3.151, 5.489, 9.723], [2.812, 3.277, 7.145], [9.434, 9.938, 4.549]], "Si": [[9.439, 6.613, 9.2], [2.059, 1.89, 7.037], [8.548, 6.431, 6.27], [6.248, 5.587, 5.606], [6.296, 1.112, 7.552], [7.717, 9.038, 9.415], [2.765, 1.266, 4.111], [5.954, 7.98, 7.432], [2.269, 5.424, 3.502], [3.189, 9.357, 0.524], [4.043, 9.834, 6.14], [9.253, 8.367, 3.998], [4.887, 1.868, 0.404], [9.915, 4.593, 1.51], [5.574, 1.66, 4.526], [7.489, 3.431, 0.522], [0.286, 1.384, 4.29], [6.502, 7.034, 2.967]]}}, "run_times": ["a learned potential's quench at 7 K/ps in LAMMPS, 4 melts to a run, 4 runs (398 to 400 atoms): 4,285 to 5,918 s each on 4 vCPUs (AMD EPYC).", "a learned potential's quench of 6 small cells in LAMMPS (80 atoms): 211 s on 4 vCPUs (AMD EPYC).", "r²SCAN relaxation, 6 runs (80 to 83 atoms): 22 to 47 s each on 16 vCPUs (Intel Xeon).", "r²SCAN single point, 6 runs (80 to 83 atoms): 5 to 13 s each on 16 vCPUs (AMD EPYC, Intel Xeon).", "HSE06 single point, 6 runs (80 to 83 atoms): 12 to 34 s each on 16 vCPUs (Intel Xeon)."]}